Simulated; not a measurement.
{"formula": "Ba2LaB18", "space_group": "P4/mmm", "property": "Bader charges", "method": {"name": "r²SCAN, with Bader's analysis of the density", "program": "our DFT code", "known_error": "In our tests on over 100 crystals, our DFT code's and VASP's mean charges of an element differed by 0.01 e in the median, and by about 0.3 e at most, in perchlorates, where our DFT code's match a calculation with all the electrons."}, "notes": ["Sites are numbered by element in the order of the structure's list, and are given only where an element's atoms differ by 0.05 e or more.", "A Bader charge is not an oxidation state: in a salt it's usually smaller, and in an alloy it also counts how the atoms share the space.", "Our own script averages the atoms' charges, and gives any maximum of the density on a bond between two like atoms of a non-metal or metalloid to those atoms.", "Electrons between the atoms, as in an electride, count as an atom's unless the density has a maximum there."], "structure": {"cell": {"a": 4.223, "c": 12.684}, "sites": [["Ba", "2g", 0, 0, 0.3332], ["La", "1a", 0, 0, 0], ["B", "2h", 0.5, 0.5, 0.0658], ["B", "2h", 0.5, 0.5, 0.2631], ["B", "2h", 0.5, 0.5, 0.4011], ["B", "4o", 0.2043, 0.5, 0.5], ["B", "8t", 0.2028, 0.5, 0.1634]], "relaxed_in": "r²SCAN", "starting_structure": "a guess, made by putting other elements into another crystal's structure, and relaxing or resizing it with learned potentials"}, "values": {"mean_charges_e": {"Ba": 1.4, "La": 1.82, "B": -0.26}, "charges_of_unlike_sites_e": {"B1": -0.33, "B2": -0.21, "B3": -0.23, "B4": -0.24, "B5": -0.27}, "mean_basin_volumes_Å3": {"Ba": 21.6, "La": 20.1, "B": 9.0}}, "ground_state": {"method": "r²SCAN", "program": "our DFT code", "energy_above_hull_meV_per_atom": 0, "magnetic_order": "none"}, "run_times": {"this_property": ["Our DFT code, r²SCAN single point with Bader charges (21 atoms, 392 k-points): 10 s on 16 vCPUs (AMD EPYC)."]}}